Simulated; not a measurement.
{"formula": "Bi14O16(SeO4)5", "space_group": "C2", "property": "Raman spectrum", "method": {"name": "harmonic modes at Γ, from force constants, Born charges and Raman tensors by perturbation theory in r²SCAN, with Placzek's formula for a powder's areas at 532 nm and 300 K, off resonance", "program": "The DFT code, with our own scripts for the modes, their symmetries and their areas", "known_error": "In our tests on 40 insulators, half of 110 measured Raman lines were met within 1.4%, and nine in ten within 7%; the line of largest area was the one that is measured strongest in 8 of 10 crystals (whose spectra we took from memory), and no efficiency was set against a measured one."}, "notes": ["Strongest means of largest area. Widths aren't calculated, and a narrow line may stand taller.", "Only a few kinds of bond are examined in naming a mode's motion, so it may also stretch others.", "The vibrations are calculated without spin–orbit coupling, which can shift them with such heavy atoms.", "Stability away from Γ wasn't calculated.", "The remaining notes are on the crystal's structure and ground state.", "With spin–orbit coupling a gap in r²SCAN is usually too narrow, so it needn't be nearer the real one than the gap without."], "caution": "The crystal's structure or ground state is in some doubt; see the notes after the results.", "structure": {"cell": {"a": 35.095, "b": 5.72, "c": 8.316, "beta": 101.44}, "sites": [["Bi", "4c", 0.0262, 0.0028, 0.3217], ["Bi", "4c", 0.0513, 0.499, 0.6129], ["Bi", "4c", 0.1021, 0.4945, 0.2621], ["Bi", "4c", 0.1314, 0.9895, 0.5538], ["Bi", "4c", 0.1788, 0.0031, 0.2172], ["Bi", "4c", 0.2107, 0.5707, 0.5323], ["Bi", "4c", 0.2441, 0, 0.8178], ["Se", "2a", 0, 0.4949, 0], ["Se", "4c", 0.0796, 0.0038, 0.938], ["Se", "4c", 0.1682, 0.5238, 0.893], ["O", "2b", 0, 0.2317, 0.5], ["O", "2b", 0, 0.7249, 0.5], ["O", "4c", 0.0132, 0.3366, 0.8538], ["O", "4c", 0.0356, 0.6575, 0.1016], ["O", "4c", 0.0443, 0.8658, 0.8116], ["O", "4c", 0.0669, 0.1319, 0.0991], ["O", "4c", 0.0732, 0.2731, 0.4307], ["O", "4c", 0.0778, 0.7592, 0.4444], ["O", "4c", 0.0967, 0.1939, 0.823], ["O", "4c", 0.1139, 0.8183, 0.0203], ["O", "4c", 0.1344, 0.5819, 0.7304], ["O", "4c", 0.1479, 0.2227, 0.3695], ["O", "4c", 0.1519, 0.7395, 0.3828], ["O", "4c", 0.1575, 0.4089, 0.0602], ["O", "4c", 0.1938, 0.7643, 0.9525], ["O", "4c", 0.1997, 0.9244, 0.6181], ["O", "4c", 0.1992, 0.3426, 0.8296], ["O", "4c", 0.2295, 0.7376, 0.3308], ["O", "4c", 0.232, 0.2197, 0.3066]], "relaxed_in": "r²SCAN", "starting_structure": "a guess, made by putting other elements into another crystal's structure, and relaxing or resizing it with learned potentials"}, "values": {"lines_allowed_by_symmetry": 162, "strongest_line_cm-1": 818, "strongest_line_percent_of_area": 9, "strongest_line_efficiency_1e-9_per_cm_per_sr": 210, "total_efficiency_1e-9_per_cm_per_sr": 2200, "lines": [{"frequency_cm-1": 32, "symmetry": "B", "area_percent_of_strongest": null, "kinetic_energy_and_motion": "Bi 62%, O 28%"}, {"frequency_cm-1": 33, "symmetry": "A", "area_percent_of_strongest": null, "kinetic_energy_and_motion": "Bi 61%, O 26%"}, {"frequency_cm-1": 34, "symmetry": "B", "area_percent_of_strongest": null, "kinetic_energy_and_motion": "Bi 53%, O 37%"}, {"frequency_cm-1": 39, "symmetry": "A", "area_percent_of_strongest": null, "kinetic_energy_and_motion": "Bi 85%"}, {"frequency_cm-1": 40, "symmetry": "B", "area_percent_of_strongest": null, "kinetic_energy_and_motion": "Bi 88%"}, {"frequency_cm-1": 46, "symmetry": "A", "area_percent_of_strongest": null, "kinetic_energy_and_motion": "Bi 50%, O 34%, Se 16%"}, {"frequency_cm-1": 49, "symmetry": "B", "area_percent_of_strongest": null, "kinetic_energy_and_motion": "Bi 91%"}, {"frequency_cm-1": 52, "symmetry": "B", "area_percent_of_strongest": 6, "kinetic_energy_and_motion": "Bi 54%, O 30%, Se 16%"}, {"frequency_cm-1": 52, "symmetry": "A", "area_percent_of_strongest": 14, "kinetic_energy_and_motion": "Bi 88%"}, {"frequency_cm-1": 57, "symmetry": "A", "area_percent_of_strongest": 7, "kinetic_energy_and_motion": "Bi 74%, O 17%"}, {"frequency_cm-1": 58, "symmetry": "B", "area_percent_of_strongest": 9, "kinetic_energy_and_motion": "Bi 85%"}, {"frequency_cm-1": 62, "symmetry": "B", "area_percent_of_strongest": "<1", "kinetic_energy_and_motion": "Bi 58%, O 28%"}, {"frequency_cm-1": 63, "symmetry": "A", "area_percent_of_strongest": 4, "kinetic_energy_and_motion": "Bi 72%, O 21%"}, {"frequency_cm-1": 65, "symmetry": "A", "area_percent_of_strongest": 34, "kinetic_energy_and_motion": "Bi 86%"}, {"frequency_cm-1": 68, "symmetry": "B", "area_percent_of_strongest": 3, "kinetic_energy_and_motion": "Bi 74%, O 17%"}, {"frequency_cm-1": 68, "symmetry": "B", "area_percent_of_strongest": 7, "kinetic_energy_and_motion": "Bi 78%, O 16%"}, {"frequency_cm-1": 69, "symmetry": "A", "area_percent_of_strongest": 3, "kinetic_energy_and_motion": "Bi 63%, O 21%, Se 16%"}, {"frequency_cm-1": 71, "symmetry": "A", "area_percent_of_strongest": 11, "kinetic_energy_and_motion": "Bi 84%"}, {"frequency_cm-1": 73, "symmetry": "A", "area_percent_of_strongest": 8, "kinetic_energy_and_motion": "Bi 53%, O 31%, Se 16%"}, {"frequency_cm-1": 74, "symmetry": "B", "area_percent_of_strongest": 2, "kinetic_energy_and_motion": "Bi 64%, O 27%"}, {"frequency_cm-1": 75, "symmetry": "B", "area_percent_of_strongest": 2, "kinetic_energy_and_motion": "Bi 68%, O 20%"}, {"frequency_cm-1": 76, "symmetry": "A", "area_percent_of_strongest": 4, "kinetic_energy_and_motion": "Bi 67%, O 23%"}, {"frequency_cm-1": 78, "symmetry": "B", "area_percent_of_strongest": 1, "kinetic_energy_and_motion": "Bi 83%"}, {"frequency_cm-1": 80, "symmetry": "B", "area_percent_of_strongest": 3, "kinetic_energy_and_motion": "Bi 60%, O 24%, Se 17%"}, {"frequency_cm-1": 81, "symmetry": "A", "area_percent_of_strongest": 12, "kinetic_energy_and_motion": "Bi 55%, O 28%, Se 16%"}, {"frequency_cm-1": 82, "symmetry": "B", "area_percent_of_strongest": 5, "kinetic_energy_and_motion": "Bi 65%, O 23%"}, {"frequency_cm-1": 85, "symmetry": "B", "area_percent_of_strongest": 2, "kinetic_energy_and_motion": "Bi 49%, O 31%, Se 19%"}, {"frequency_cm-1": 86, "symmetry": "A", "area_percent_of_strongest": 2, "kinetic_energy_and_motion": "Bi 70%, O 22%"}, {"frequency_cm-1": 88, "symmetry": "A", "area_percent_of_strongest": 2, "kinetic_energy_and_motion": "Bi 69%, O 21%"}, {"frequency_cm-1": 89, "symmetry": "A", "area_percent_of_strongest": 7, "kinetic_energy_and_motion": "Bi 46%, O 35%, Se 18%"}, {"frequency_cm-1": 91, "symmetry": "B", "area_percent_of_strongest": 4, "kinetic_energy_and_motion": "Bi 72%, O 20%"}, {"frequency_cm-1": 94, "symmetry": "B", "area_percent_of_strongest": 4, "kinetic_energy_and_motion": "O 49%, Bi 34%, Se 17%"}, {"frequency_cm-1": 95, "symmetry": "B", "area_percent_of_strongest": 2, "kinetic_energy_and_motion": "Bi 77%, O 16%"}, {"frequency_cm-1": 95, "symmetry": "A", "area_percent_of_strongest": 5, "kinetic_energy_and_motion": "Bi 41%, O 36%, Se 23%"}, {"frequency_cm-1": 97, "symmetry": "A", "area_percent_of_strongest": 11, "kinetic_energy_and_motion": "Bi 89%"}, {"frequency_cm-1": 99, "symmetry": "B", "area_percent_of_strongest": 5, "kinetic_energy_and_motion": "O 42%, Bi 32%, Se 26%"}, {"frequency_cm-1": 99, "symmetry": "A", "area_percent_of_strongest": 16, "kinetic_energy_and_motion": "O 45%, Bi 39%, Se 16%"}, {"frequency_cm-1": 104, "symmetry": "A", "area_percent_of_strongest": 7, "kinetic_energy_and_motion": "O 48%, Se 34%, Bi 18%; shifts SeO₄ groups"}, {"frequency_cm-1": 107, "symmetry": "B", "area_percent_of_strongest": 2, "kinetic_energy_and_motion": "Bi 62%, O 32%"}, {"frequency_cm-1": 109, "symmetry": "A", "area_percent_of_strongest": 3, "kinetic_energy_and_motion": "Bi 51%, O 33%, Se 16%"}, {"frequency_cm-1": 112, "symmetry": "A", "area_percent_of_strongest": 5, "kinetic_energy_and_motion": "Bi 66%, O 26%"}, {"frequency_cm-1": 114, "symmetry": "B", "area_percent_of_strongest": 7, "kinetic_energy_and_motion": "O 46%, Se 37%, Bi 17%; shifts SeO₄ groups"}, {"frequency_cm-1": 117, "symmetry": "B", "area_percent_of_strongest": 2, "kinetic_energy_and_motion": "O 43%, Bi 31%, Se 26%"}, {"frequency_cm-1": 120, "symmetry": "A", "area_percent_of_strongest": "<1", "kinetic_energy_and_motion": "Bi 52%, O 36%"}, {"frequency_cm-1": 125, "symmetry": "B", "area_percent_of_strongest": 2, "kinetic_energy_and_motion": "O 47%, Bi 43%"}, {"frequency_cm-1": 126, "symmetry": "A", "area_percent_of_strongest": 3, "kinetic_energy_and_motion": "Bi 54%, O 40%"}, {"frequency_cm-1": 127, "symmetry": "B", "area_percent_of_strongest": 3, "kinetic_energy_and_motion": "Bi 68%, O 23%"}, {"frequency_cm-1": 129, "symmetry": "B", "area_percent_of_strongest": 3, "kinetic_energy_and_motion": "O 40%, Bi 37%, Se 23%"}, {"frequency_cm-1": 132, "symmetry": "A", "area_percent_of_strongest": 10, "kinetic_energy_and_motion": "Bi 49%, O 37%"}, {"frequency_cm-1": 138, "symmetry": "B", "area_percent_of_strongest": 2, "kinetic_energy_and_motion": "Bi 74%, O 24%"}, {"frequency_cm-1": 139, "symmetry": "A", "area_percent_of_strongest": 4, "kinetic_energy_and_motion": "O 67%, Se 19%"}, {"frequency_cm-1": 141, "symmetry": "A", "area_percent_of_strongest": 10, "kinetic_energy_and_motion": "O 46%, Bi 39%, Se 15%"}, {"frequency_cm-1": 142, "symmetry": "B", "area_percent_of_strongest": 5, "kinetic_energy_and_motion": "O 57%, Bi 38%"}, {"frequency_cm-1": 144, "symmetry": "A", "area_percent_of_strongest": 29, "kinetic_energy_and_motion": "Bi 81%, O 18%"}, {"frequency_cm-1": 147, "symmetry": "B", "area_percent_of_strongest": 4, "kinetic_energy_and_motion": "Bi 43%, O 41%, Se 16%"}, {"frequency_cm-1": 148, "symmetry": "A", "area_percent_of_strongest": 7, "kinetic_energy_and_motion": "Bi 72%, O 27%"}, {"frequency_cm-1": 149, "symmetry": "A", "area_percent_of_strongest": "<1", "kinetic_energy_and_motion": "Bi 92%"}, {"frequency_cm-1": 150, "symmetry": "B", "area_percent_of_strongest": 2, "kinetic_energy_and_motion": "O 70%, Bi 19%"}, {"frequency_cm-1": 154, "symmetry": "B", "area_percent_of_strongest": 1, "kinetic_energy_and_motion": "Bi 71%, O 26%"}, {"frequency_cm-1": 157, "symmetry": "A", "area_percent_of_strongest": 6, "kinetic_energy_and_motion": "Bi 67%, O 27%"}, {"frequency_cm-1": 161, "symmetry": "A", "area_percent_of_strongest": 3, "kinetic_energy_and_motion": "O 58%, Bi 30%"}, {"frequency_cm-1": 161, "symmetry": "B", "area_percent_of_strongest": 5, "kinetic_energy_and_motion": "O 50%, Bi 45%"}, {"frequency_cm-1": 170, "symmetry": "A", "area_percent_of_strongest": 1, "kinetic_energy_and_motion": "O 78%; turns SeO₄ groups"}, {"frequency_cm-1": 170, "symmetry": "B", "area_percent_of_strongest": "<1", "kinetic_energy_and_motion": "O 87%; turns SeO₄ groups"}, {"frequency_cm-1": 179, "symmetry": "B", "area_percent_of_strongest": "<1", "kinetic_energy_and_motion": "O 75%"}, {"frequency_cm-1": 181, "symmetry": "B", "area_percent_of_strongest": 1, "kinetic_energy_and_motion": "O 71%, Se 19%"}, {"frequency_cm-1": 184, "symmetry": "A", "area_percent_of_strongest": 6, "kinetic_energy_and_motion": "O 81%"}, {"frequency_cm-1": 187, "symmetry": "B", "area_percent_of_strongest": "<1", "kinetic_energy_and_motion": "O 85%"}, {"frequency_cm-1": 193, "symmetry": "A", "area_percent_of_strongest": 34, "kinetic_energy_and_motion": "O 76%, Bi 21%; stretches Bi–O"}, {"frequency_cm-1": 199, "symmetry": "B", "area_percent_of_strongest": 5, "kinetic_energy_and_motion": "O 90%; turns SeO₄ groups"}, {"frequency_cm-1": 202, "symmetry": "A", "area_percent_of_strongest": 1, "kinetic_energy_and_motion": "O 90%"}, {"frequency_cm-1": 206, "symmetry": "B", "area_percent_of_strongest": 1, "kinetic_energy_and_motion": "O 88%; stretches Bi–O"}, {"frequency_cm-1": 210, "symmetry": "B", "area_percent_of_strongest": 2, "kinetic_energy_and_motion": "O 79%, Bi 17%"}, {"frequency_cm-1": 210, "symmetry": "A", "area_percent_of_strongest": 3, "kinetic_energy_and_motion": "O 79%, Bi 18%"}, {"frequency_cm-1": 218, "symmetry": "A", "area_percent_of_strongest": 7, "kinetic_energy_and_motion": "O 89%"}, {"frequency_cm-1": 227, "symmetry": "A", "area_percent_of_strongest": 11, "kinetic_energy_and_motion": "O 87%; stretches Bi–O"}, {"frequency_cm-1": 235, "symmetry": "B", "area_percent_of_strongest": 3, "kinetic_energy_and_motion": "O 84%, Bi 16%"}, {"frequency_cm-1": 239, "symmetry": "B", "area_percent_of_strongest": 2, "kinetic_energy_and_motion": "O 94%; stretches Bi–O"}, {"frequency_cm-1": 243, "symmetry": "A", "area_percent_of_strongest": 1, "kinetic_energy_and_motion": "O 88%; stretches Bi–O"}, {"frequency_cm-1": 252, "symmetry": "B", "area_percent_of_strongest": 1, "kinetic_energy_and_motion": "O 87%; stretches Bi–O"}, {"frequency_cm-1": 260, "symmetry": "B", "area_percent_of_strongest": 2, "kinetic_energy_and_motion": "O 91%; stretches Bi–O"}, {"frequency_cm-1": 266, "symmetry": "A", "area_percent_of_strongest": 1, "kinetic_energy_and_motion": "O 95%; stretches Bi–O"}, {"frequency_cm-1": 278, "symmetry": "A", "area_percent_of_strongest": 10, "kinetic_energy_and_motion": "O 93%; stretches Bi–O"}, {"frequency_cm-1": 279, "symmetry": "B", "area_percent_of_strongest": 5, "kinetic_energy_and_motion": "O 94%; stretches Bi–O"}, {"frequency_cm-1": 284, "symmetry": "A", "area_percent_of_strongest": 16, "kinetic_energy_and_motion": "O 90%"}, {"frequency_cm-1": 300, "symmetry": "A", "area_percent_of_strongest": 38, "kinetic_energy_and_motion": "O 99%; bends SeO₄ groups"}, {"frequency_cm-1": 306, "symmetry": "B", "area_percent_of_strongest": 2, "kinetic_energy_and_motion": "O 95%; stretches Bi–O"}, {"frequency_cm-1": 313, "symmetry": "B", "area_percent_of_strongest": 2, "kinetic_energy_and_motion": "O 98%; bends SeO₄ groups"}, {"frequency_cm-1": 314, "symmetry": "A", "area_percent_of_strongest": 9, "kinetic_energy_and_motion": "O 98%; bends SeO₄ groups"}, {"frequency_cm-1": 315, "symmetry": "A", "area_percent_of_strongest": 1, "kinetic_energy_and_motion": "O 97%; stretches Bi–O"}, {"frequency_cm-1": 317, "symmetry": "B", "area_percent_of_strongest": 1, "kinetic_energy_and_motion": "O 98%"}, {"frequency_cm-1": 325, "symmetry": "B", "area_percent_of_strongest": 2, "kinetic_energy_and_motion": "O 96%"}, {"frequency_cm-1": 328, "symmetry": "A", "area_percent_of_strongest": 1, "kinetic_energy_and_motion": "O 99%; bends SeO₄ groups"}, {"frequency_cm-1": 329, "symmetry": "A", "area_percent_of_strongest": 3, "kinetic_energy_and_motion": "O 94%; bends SeO₄ groups"}, {"frequency_cm-1": 339, "symmetry": "A", "area_percent_of_strongest": "<1", "kinetic_energy_and_motion": "O 94%; bends SeO₄ groups"}, {"frequency_cm-1": 340, "symmetry": "B", "area_percent_of_strongest": 4, "kinetic_energy_and_motion": "O 93%; bends SeO₄ groups"}, {"frequency_cm-1": 342, "symmetry": "B", "area_percent_of_strongest": 4, "kinetic_energy_and_motion": "O 97%; stretches Bi–O"}, {"frequency_cm-1": 349, "symmetry": "A", "area_percent_of_strongest": 5, "kinetic_energy_and_motion": "O 94%; stretches Bi–O"}, {"frequency_cm-1": 355, "symmetry": "B", "area_percent_of_strongest": 1, "kinetic_energy_and_motion": "O 95%; bends SeO₄ groups"}, {"frequency_cm-1": 362, "symmetry": "B", "area_percent_of_strongest": "<1", "kinetic_energy_and_motion": "O 93%; stretches Bi–O"}, {"frequency_cm-1": 372, "symmetry": "B", "area_percent_of_strongest": 7, "kinetic_energy_and_motion": "O 90%; stretches Bi–O"}, {"frequency_cm-1": 376, "symmetry": "A", "area_percent_of_strongest": 3, "kinetic_energy_and_motion": "O 88%; bends SeO₄ groups"}, {"frequency_cm-1": 377, "symmetry": "B", "area_percent_of_strongest": 2, "kinetic_energy_and_motion": "O 84%; bends SeO₄ groups"}, {"frequency_cm-1": 379, "symmetry": "A", "area_percent_of_strongest": 6, "kinetic_energy_and_motion": "O 96%; stretches Bi–O"}, {"frequency_cm-1": 384, "symmetry": "A", "area_percent_of_strongest": "<1", "kinetic_energy_and_motion": "O 83%, Se 16%; bends SeO₄ groups"}, {"frequency_cm-1": 388, "symmetry": "B", "area_percent_of_strongest": 1, "kinetic_energy_and_motion": "O 87%; stretches Bi–O"}, {"frequency_cm-1": 388, "symmetry": "A", "area_percent_of_strongest": "<1", "kinetic_energy_and_motion": "O 81%, Se 18%; bends SeO₄ groups"}, {"frequency_cm-1": 392, "symmetry": "B", "area_percent_of_strongest": 1, "kinetic_energy_and_motion": "O 87%; stretches Bi–O"}, {"frequency_cm-1": 394, "symmetry": "B", "area_percent_of_strongest": 3, "kinetic_energy_and_motion": "O 85%; bends SeO₄ groups"}, {"frequency_cm-1": 394, "symmetry": "A", "area_percent_of_strongest": 2, "kinetic_energy_and_motion": "O 92%; stretches Bi–O"}, {"frequency_cm-1": 395, "symmetry": "A", "area_percent_of_strongest": 2, "kinetic_energy_and_motion": "O 91%; stretches Bi–O"}, {"frequency_cm-1": 398, "symmetry": "A", "area_percent_of_strongest": 3, "kinetic_energy_and_motion": "O 89%; bends SeO₄ groups"}, {"frequency_cm-1": 399, "symmetry": "B", "area_percent_of_strongest": 1, "kinetic_energy_and_motion": "O 83%, Se 16%; bends SeO₄ groups"}, {"frequency_cm-1": 402, "symmetry": "A", "area_percent_of_strongest": 6, "kinetic_energy_and_motion": "O 87%; bends SeO₄ groups"}, {"frequency_cm-1": 403, "symmetry": "B", "area_percent_of_strongest": 2, "kinetic_energy_and_motion": "O 85%, Se 15%; bends SeO₄ groups"}, {"frequency_cm-1": 407, "symmetry": "B", "area_percent_of_strongest": 23, "kinetic_energy_and_motion": "O 85%; bends SeO₄ groups"}, {"frequency_cm-1": 408, "symmetry": "A", "area_percent_of_strongest": 13, "kinetic_energy_and_motion": "O 86%; bends SeO₄ groups"}, {"frequency_cm-1": 409, "symmetry": "A", "area_percent_of_strongest": 6, "kinetic_energy_and_motion": "O 92%; bends SeO₄ groups"}, {"frequency_cm-1": 411, "symmetry": "B", "area_percent_of_strongest": 7, "kinetic_energy_and_motion": "O 85%; bends SeO₄ groups"}, {"frequency_cm-1": 414, "symmetry": "A", "area_percent_of_strongest": 4, "kinetic_energy_and_motion": "O 90%; stretches Bi–O"}, {"frequency_cm-1": 417, "symmetry": "B", "area_percent_of_strongest": 2, "kinetic_energy_and_motion": "O 84%, Se 16%; bends SeO₄ groups"}, {"frequency_cm-1": 419, "symmetry": "A", "area_percent_of_strongest": "<1", "kinetic_energy_and_motion": "O 88%; bends SeO₄ groups"}, {"frequency_cm-1": 420, "symmetry": "B", "area_percent_of_strongest": 1, "kinetic_energy_and_motion": "O 92%; stretches Bi–O"}, {"frequency_cm-1": 423, "symmetry": "A", "area_percent_of_strongest": 13, "kinetic_energy_and_motion": "O 90%; bends SeO₄ groups"}, {"frequency_cm-1": 426, "symmetry": "B", "area_percent_of_strongest": 3, "kinetic_energy_and_motion": "O 86%; bends SeO₄ groups"}, {"frequency_cm-1": 430, "symmetry": "B", "area_percent_of_strongest": 7, "kinetic_energy_and_motion": "O 96%; stretches Bi–O"}, {"frequency_cm-1": 434, "symmetry": "A", "area_percent_of_strongest": 6, "kinetic_energy_and_motion": "O 96%; stretches Bi–O"}, {"frequency_cm-1": 455, "symmetry": "B", "area_percent_of_strongest": 2, "kinetic_energy_and_motion": "O 98%; stretches Bi–O"}, {"frequency_cm-1": 466, "symmetry": "A", "area_percent_of_strongest": "<1", "kinetic_energy_and_motion": "O 95%; stretches Bi–O"}, {"frequency_cm-1": 469, "symmetry": "B", "area_percent_of_strongest": "<1", "kinetic_energy_and_motion": "O 97%; stretches Bi–O"}, {"frequency_cm-1": 476, "symmetry": "A", "area_percent_of_strongest": 2, "kinetic_energy_and_motion": "O 98%; stretches Bi–O"}, {"frequency_cm-1": 485, "symmetry": "A", "area_percent_of_strongest": 2, "kinetic_energy_and_motion": "O 98%; stretches Bi–O"}, {"frequency_cm-1": 492, "symmetry": "B", "area_percent_of_strongest": "<1", "kinetic_energy_and_motion": "O 97%; stretches Bi–O"}, {"frequency_cm-1": 505, "symmetry": "B", "area_percent_of_strongest": "<1", "kinetic_energy_and_motion": "O 97%; stretches Bi–O"}, {"frequency_cm-1": 511, "symmetry": "B", "area_percent_of_strongest": "<1", "kinetic_energy_and_motion": "O 99%; stretches Bi–O"}, {"frequency_cm-1": 513, "symmetry": "A", "area_percent_of_strongest": 4, "kinetic_energy_and_motion": "O 98%; stretches Bi–O"}, {"frequency_cm-1": 528, "symmetry": "A", "area_percent_of_strongest": 2, "kinetic_energy_and_motion": "O 97%; stretches Bi–O"}, {"frequency_cm-1": 532, "symmetry": "B", "area_percent_of_strongest": "<1", "kinetic_energy_and_motion": "O 97%; stretches Bi–O"}, {"frequency_cm-1": 543, "symmetry": "A", "area_percent_of_strongest": 4, "kinetic_energy_and_motion": "O 98%; stretches Bi–O"}, {"frequency_cm-1": 576, "symmetry": "B", "area_percent_of_strongest": 1, "kinetic_energy_and_motion": "O 97%; stretches Bi–O"}, {"frequency_cm-1": 620, "symmetry": "B", "area_percent_of_strongest": 2, "kinetic_energy_and_motion": "O 98%; stretches Bi–O"}, {"frequency_cm-1": 628, "symmetry": "A", "area_percent_of_strongest": 10, "kinetic_energy_and_motion": "O 97%; stretches Bi–O"}, {"frequency_cm-1": 785, "symmetry": "B", "area_percent_of_strongest": 7, "kinetic_energy_and_motion": "O 81%, Se 19%; stretches Se–O antisymmetrically"}, {"frequency_cm-1": 789, "symmetry": "A", "area_percent_of_strongest": 16, "kinetic_energy_and_motion": "O 81%, Se 19%; stretches Se–O antisymmetrically"}, {"frequency_cm-1": 789, "symmetry": "B", "area_percent_of_strongest": 11, "kinetic_energy_and_motion": "O 85%; stretches Se–O"}, {"frequency_cm-1": 792, "symmetry": "A", "area_percent_of_strongest": 14, "kinetic_energy_and_motion": "O 83%, Se 17%; stretches Se–O antisymmetrically"}, {"frequency_cm-1": 806, "symmetry": "B", "area_percent_of_strongest": 15, "kinetic_energy_and_motion": "O 82%, Se 18%; stretches Se–O antisymmetrically"}, {"frequency_cm-1": 807, "symmetry": "A", "area_percent_of_strongest": 24, "kinetic_energy_and_motion": "O 83%, Se 17%; stretches Se–O antisymmetrically"}, {"frequency_cm-1": 812, "symmetry": "B", "area_percent_of_strongest": 13, "kinetic_energy_and_motion": "O 82%, Se 18%; stretches Se–O antisymmetrically"}, {"frequency_cm-1": 813, "symmetry": "A", "area_percent_of_strongest": 23, "kinetic_energy_and_motion": "O 85%; stretches Se–O"}, {"frequency_cm-1": 818, "symmetry": "A", "area_percent_of_strongest": 100, "kinetic_energy_and_motion": "O 94%; stretches Se–O"}, {"frequency_cm-1": 819, "symmetry": "B", "area_percent_of_strongest": 33, "kinetic_energy_and_motion": "O 90%; stretches Se–O"}, {"frequency_cm-1": 830, "symmetry": "B", "area_percent_of_strongest": 15, "kinetic_energy_and_motion": "O 87%; stretches Se–O"}, {"frequency_cm-1": 831, "symmetry": "A", "area_percent_of_strongest": 41, "kinetic_energy_and_motion": "O 85%, Se 15%; stretches Se–O"}, {"frequency_cm-1": 835, "symmetry": "A", "area_percent_of_strongest": 13, "kinetic_energy_and_motion": "O 97%; stretches Se–O"}, {"frequency_cm-1": 843, "symmetry": "B", "area_percent_of_strongest": 2, "kinetic_energy_and_motion": "O 84%, Se 16%; stretches Se–O"}, {"frequency_cm-1": 845, "symmetry": "A", "area_percent_of_strongest": 20, "kinetic_energy_and_motion": "O 81%, Se 19%; stretches Se–O antisymmetrically"}, {"frequency_cm-1": 848, "symmetry": "B", "area_percent_of_strongest": 2, "kinetic_energy_and_motion": "O 79%, Se 21%; stretches Se–O antisymmetrically"}, {"frequency_cm-1": 856, "symmetry": "B", "area_percent_of_strongest": 4, "kinetic_energy_and_motion": "O 82%, Se 18%; stretches Se–O antisymmetrically"}, {"frequency_cm-1": 856, "symmetry": "A", "area_percent_of_strongest": 29, "kinetic_energy_and_motion": "O 84%, Se 16%; stretches Se–O"}, {"frequency_cm-1": 866, "symmetry": "A", "area_percent_of_strongest": 4, "kinetic_energy_and_motion": "O 79%, Se 21%; stretches Se–O antisymmetrically"}, {"frequency_cm-1": 869, "symmetry": "B", "area_percent_of_strongest": 1, "kinetic_energy_and_motion": "O 79%, Se 21%; stretches Se–O antisymmetrically"}], "optical_modes_by_where_symmetry_allows_them": {"Raman and infrared": "80A + 82B"}, "mean_electronic_permittivity": 4.87}, "ground_state": {"method": "r²SCAN", "program": "dft", "energy_above_hull_meV_per_atom": 0, "magnetic_order": "none"}, "notes_on_the_results": {"notes": ["Its lines under 50 cm⁻¹ aren't counted among the strongest, in the shares or in the efficiencies. They lie close to the laser's own line, and their areas go nearly as the inverse square of an unsure frequency. As calculated, and in percent of the strongest line above 50 cm⁻¹, those areas are 2 at 32, 14 at 33, 1 at 34, 8 at 39, 2 at 40, 29 at 46 and 10 at 49 cm⁻¹.", "A spectrum might not resolve the strongest and the line at 818.5 cm⁻¹. As one line, they would have an efficiency of 278 × 10⁻⁹ per cm and steradian, but only vibrations that symmetry makes equal count as one line here.", "In the vibration at 818 cm⁻¹, with the largest move of an atom taken as 0.1 Å, the first-order changes of length include −0.01 to +0.11 Å for Se–O (1.64 to 1.66 Å long, and changing most at 1.65).", "For the three strongest lines above 50 cm⁻¹, the sites with at least 15% of the kinetic energy are: O14 (46%) and O11 (32%) in the A line at 818 cm⁻¹; O17 (59%) and Se3 (15%) in the A line at 831 cm⁻¹; O3 (32%) and O4 (23%) in the A line at 300 cm⁻¹. An element's sites are numbered in the structure's order.", "Polar modes are given at their transverse frequencies, with only the Raman area that is scattered within about 15 cm⁻¹ of those. Their longitudinal and oblique waves scatter at other frequencies, up to 909 cm⁻¹, and are left out of the lines, the total and the shares.", "The remaining notes are on the crystal's structure and ground state.", "The ground state's band edges weren't searched for again with spin–orbit coupling, so its gap with that may be too wide.", "Without spin–orbit coupling, a wide gap in r²SCAN of an oxide of Bi is typically within about 10% of the measured edge of absorption."]}, "run_times": {"this_property": ["r²SCAN DFPT Γ-point phonons, permittivity and Born charges with their ground state (55 atoms, 15 k-points, further k-points of its own for the field's response): 10 min on 16 vCPUs (AMD EPYC).", "r²SCAN DFPT Γ-point phonons with their ground state (55 atoms, 60 k-points): 51 min on 16 vCPUs (AMD EPYC).", "r²SCAN DFPT Raman tensors and χ⁽²⁾ with their ground state (55 atoms, 6 k-points, 48-point k-mesh for the density and further k-points of its own for the field's response): 21 min on 16 vCPUs (Intel Xeon).", "Together these used 22 vCPU-hours."]}}